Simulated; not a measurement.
{"property": "how strain changes a point defect's energies", "host": "monoclinic ZrO2", "formula": "ZrO2", "defect": "Ca on a site of Zr paired with Ge on a site of Zr", "symbol": "Ca_Zr–Ge_Zr", "method": "Plane-wave PAW DFT, in a supercell of 144 sites with one k-point away from Γ, Gaussian smearing of 0.01 eV and no symmetry, at 0 K and without vibrations, dispersion or spin–orbit coupling. Each charge starts from its own lowest site, structure and spin, which a search of many sites, rebonded shapes and random moves had found in r²SCAN and HSE06, without strain and with an older build. HSE06 relaxed the atoms to 0.005 eV/Å without strain, and to 0.01 at each strain of the series. DD-r²SCAN and r²SCAN each moved the atoms again, without strain. Each method has its own lattice and elastic constants, and its cutoff's middle is 510 eV in HSE06, 570 eV in DD-r²SCAN and 570 eV in r²SCAN. DD-r²SCAN is a dielectric-dependent global hybrid on r²SCAN, whose 20.6% of exact exchange is the inverse of r²SCAN's optical permittivity. Each relaxed cell was searched for lower electronic states. A strained one starts from the unstrained structure and magnetic order, so another form may come lower under strain. Dipoles come from the stress less the perfect supercell's, averaged over the defect's own symmetry. Charged formation energies have Kumagai and Oba's correction, with r²SCAN's static permittivity and its slope in the strain. Their dipoles take the band edge's own slope, in place of the program's estimated offset.", "known_error": "Against measurements, and as a share of their mean size, HSE06 missed the volumes of 12 dopants in Si, Ge, GaAs and diamond by 20% on average, the pressure shifts of 16 levels in Si, Ge, GaAs and InP by 19%, and the traceless dipoles of 6 defects in Si and diamond by 26%, with every clear sign right. Most of those levels' shifts are largely the band's own. No other host was checked, and so no oxide or nitride.", "definitions": "Strain and stress are positive in tension. The conventional cell's a lies along x and its b in the plane of x and y, and tensors are listed as xx, yy, zz, yz, xz and xy. The elastic dipole is minus the formation energy's slope in the strain, with the atoms' chemical potentials fixed. The relaxation volume is that energy's slope in the pressure, where 1 Å³ is 6.24 meV/GPa. It's the crystal's change of volume at a fixed number of sites. An atom's listed neighbours are only its nearest, and may leave out bonds that are over about a tenth longer. A charged defect's values depend on where its electrons go, and have the Fermi level tied to the valence band's top unless they name the conduction band. Where a strain splits either edge, dipoles and slopes take its mean, while the series takes the highest valence state and the lowest conduction one. Under biaxial strain the crystal is a film on the named plane with a free face, and under uniaxial stress a bar along the named direction with free sides, both by linear elasticity. The values hold only for the printed form and its copies under the host's symmetry. Any form on an unlike site or along an unlike bond wasn't strained, though it can lie close in energy and have slopes of the other sign.", "notes": ["At the charge -4: In the search this pair lay above its separated parts at every Fermi level, so it isn't bound, and would last only while they can't move.", "By the search it can also take the charge 0, at which it wasn't strained."], "host_crystal": {"space_group": "P2_1/c", "a_b_c_Å": {"HSE06": [5.15, 5.197, 5.323], "DD-r²SCAN": [5.135, 5.199, 5.305], "r²SCAN": [5.153, 5.225, 5.33]}, "β_in_HSE06_degrees": 99.6, "volume_per_atom_Å3": {"HSE06": 11.71, "DD-r²SCAN": 11.65, "r²SCAN": 11.8}, "bulk_modulus_GPa": {"HSE06": 203, "DD-r²SCAN": 185, "r²SCAN": 176}, "elastic_constants_in_HSE06_GPa": {"C11": 344, "C12": 177, "C13": 107, "C15": 45, "C22": 393, "C23": 170, "C25": -6, "C33": 293, "C35": 1, "C44": 87, "C46": -10, "C55": 92, "C66": 130}, "band_gap_eV": {"HSE06": 5.3, "DD-r²SCAN": 6.02, "r²SCAN": 4.15}, "gap_under_pressure_meV_per_GPa": {"HSE06": -3.6, "DD-r²SCAN": 1.9, "r²SCAN": 0.8}, "dipole_to_add_per_unit_charge_for_the_conduction_band_in_HSE06_eV": [0.1, 3.7, -3.5, 0.0, -2.1, 0.0]}, "states": [{"charge": -2, "net_spin_μB": 0, "structure_in_HSE06": {"point_group_within_0.1_Å": "1", "in_words": "One Ca has 7 O at 2.21 to 2.48 Å, and lies 0.18 Å from a site of Zr, which in the perfect crystal has 7 neighbours at a mean 2.15 Å. One Ge has 6 O at 1.81 to 2.09 Å, and lies 0.23 Å from a site of Zr, which in the perfect crystal has 7 neighbours at a mean 2.15 Å. The host's other largest moves are O by 0.48 Å, O by 0.44 Å and O by 0.33 Å.", "nearest_atoms_Å": ["Ca 1.36 -1.29 -0.28", "Ge -1.35 1.29 0.29", "O -0.59 -0.06 -0.65", "O 0.20 2.31 0.46", "O -2.12 2.37 -1.13", "O -0.69 0.56 1.96", "O -2.90 0.19 0.95", "O -2.47 2.71 1.34", "O 0.23 -3.02 0.49", "O 2.22 0.17 1.21", "O 0.61 -2.12 -2.27", "O 2.67 0.22 -1.56", "O 3.12 -2.57 -1.37", "O 2.66 -2.53 1.42", "O -2.86 -0.12 -1.82"]}, "Bader_charges_and_volumes_in_HSE06": "Ca +1.60 e and 10.8 Å³; Ge +2.55 e and 6.5 Å³; the perfect host's O -1.36 e and 12.7 Å³; the perfect host's Zr +2.73 e and 9.8 Å³", "elastic_dipole_eV": {"HSE06": [10.8, -1.9, 3.0, 0.9, 2.8, 6.7], "DD-r²SCAN": [11.7, -3.7, 5.7, 0.9, 2.4, 7.0], "r²SCAN": [11.5, -3.2, 5.5, 0.9, 2.5, 6.7]}, "relaxation_volume_Å3": {"HSE06": 4.0, "DD-r²SCAN": 6.5, "r²SCAN": 6.6}, "relaxation_volume_with_the_Fermi_level_at_the_conduction_band_Å3": {"HSE06": 5.1, "DD-r²SCAN": 5.9, "r²SCAN": 6.3}, "slopes_of_the_formation_energy": {"meV_per_%_of_biaxial_strain": {"(0 0 1)": {"HSE06": -49, "DD-r²SCAN": -14, "r²SCAN": -19}}, "meV_per_%_of_strain_under_uniaxial_stress": {"[1 0 0]": {"HSE06": -97, "DD-r²SCAN": -119, "r²SCAN": -112}}}}, {"charge": -4, "net_spin_μB": 0, "structure_in_HSE06": {"point_group_within_0.1_Å": "1", "in_words": "One Ca has 7 O at 2.19 to 2.46 Å, and lies on a site of Zr, which in the perfect crystal has 7 neighbours at a mean 2.15 Å. One Ge has 3 O at 1.84 to 2.04 Å, and lies 0.36 Å from a site of Zr, which in the perfect crystal has 7 neighbours at a mean 2.15 Å. The host's other largest moves are O by 0.35 Å and O by 0.32 Å.", "nearest_atoms_Å": ["Ca 1.29 1.35 -0.25", "Ge -1.29 -1.35 0.26", "O 0.31 -0.45 0.49", "O -0.41 -2.91 -0.57", "O -0.85 -2.04 2.13", "O -0.60 2.42 -0.61", "O 2.04 2.88 1.26", "O 0.50 0.61 -2.32", "O 2.50 2.94 -1.50", "O 2.98 0.11 -1.33", "O 2.56 0.18 1.51", "O -3.42 -2.57 1.32"]}, "Bader_charges_and_volumes_in_HSE06": "Ca +1.59 e and 10.5 Å³; Ge +1.43 e and 13.2 Å³", "elastic_dipole_eV": {"HSE06": [35.3, 21.3, 11.7, -0.2, 1.9, 0.1], "DD-r²SCAN": [38.2, 21.0, 16.9, -0.2, 1.7, -0.1], "r²SCAN": [35.6, 19.3, 15.4, -0.1, 1.8, 0.0]}, "relaxation_volume_Å3": {"HSE06": 17.4, "DD-r²SCAN": 22.2, "r²SCAN": 21.5}, "relaxation_volume_with_the_Fermi_level_at_the_conduction_band_Å3": {"HSE06": 19.7, "DD-r²SCAN": 21.0, "r²SCAN": 21.0}, "slopes_of_the_formation_energy": {"meV_per_%_of_biaxial_strain": {"(0 0 1)": {"HSE06": -447, "DD-r²SCAN": -414, "r²SCAN": -388}}, "meV_per_%_of_strain_under_uniaxial_stress": {"[1 0 0]": {"HSE06": -242, "DD-r²SCAN": -275, "r²SCAN": -256}}}}], "levels": [{"transition": "(-2/-4)", "notes": ["These charges' lowest forms are different centres, on unlike sites, along unlike axes or with their parts exchanged. So this level and its shifts hold only if the defect can move from one to the other."], "above_the_valence_band_eV": {"HSE06": 4.25, "DD-r²SCAN": 4.74, "r²SCAN": 3.46}, "growth_of_its_distance_from_the_valence_band_meV_per_GPa": {"HSE06": 42, "DD-r²SCAN": 49, "r²SCAN": 47}, "growth_of_its_distance_from_the_conduction_band_meV_per_GPa": {"HSE06": -46, "DD-r²SCAN": -47, "r²SCAN": -46}}], "agreement_of_the_methods": "Each of the defect's volumes and slopes has 3 methods. Of the 10 that aren't close to zero, they agree on every sign, and their range is a median 16% of the largest size. They agree on the order of the charges' volumes.", "series_in_HSE06": {"hydrostatic_pressure": {"volume_change_%": [-1.5, 0.0, 1.5], "pressure_GPa": [2.91, 0.0, -3.05], "band_gap_eV": [5.294, 5.296, 5.311], "charge_-2": {"change_in_formation_energy_meV": [95, 0, -69], "mean_distance_from_Ca_to_its_6_nearest_O_Å": [2.303, 2.315, 2.329], "mean_distance_from_Ge_to_its_5_nearest_O_Å": [1.915, 1.914, 1.909]}, "charge_-4": {"change_in_formation_energy_meV": [366, 0, -311], "mean_distance_from_Ca_to_its_6_nearest_O_Å": [2.273, 2.284, 2.296], "mean_distance_from_Ge_to_its_3_nearest_O_Å": [1.955, 1.95, 1.95]}, "(-2/-4)_between_different_centres_above_the_valence_band_eV": [4.387, 4.252, 4.131]}, "biaxial_strain_on_(0 0 1)": {"strain_%": [-2.0, -1.0, 0.0, 1.0, 2.0], "stress_GPa": [-8.19, -4.09, 0.0, 3.97, 7.74], "volume_change_per_unit_strain": 1.05, "band_gap_eV": [5.553, 5.396, 5.296, 5.226, 5.17], "rise_of_the_valence_top_beyond_its_mean_slope_meV": [-42, -12, 0, -10, -36], "charge_-2": {"change_in_formation_energy_meV": [106, 54, 0, -49, -111], "mean_distance_from_Ca_to_its_6_nearest_O_Å": [2.284, 2.299, 2.315, 2.331, 2.344], "mean_distance_from_Ge_to_its_5_nearest_O_Å": [1.898, 1.907, 1.914, 1.916, 1.908]}, "charge_-4": {"change_in_formation_energy_meV": [941, 469, 0, -430, -828], "mean_distance_from_Ca_to_its_6_nearest_O_Å": [2.258, 2.27, 2.284, 2.298, 2.312], "mean_distance_from_Ge_to_its_3_nearest_O_Å": [1.94, 1.947, 1.95, 1.952, 1.952]}, "(-2/-4)_between_different_centres_above_the_valence_band_eV": [4.669, 4.46, 4.252, 4.062, 3.893]}, "uniaxial_stress_along_[1 0 0]": {"strain_%": [-1.0, 0.0, 1.0], "stress_GPa": [-2.3, 0.0, 2.43], "volume_change_per_unit_strain": 0.47, "band_gap_eV": [5.296, 5.296, 5.285], "charge_-2": {"change_in_formation_energy_meV": [100, 0, -96], "mean_distance_from_Ca_to_its_6_nearest_O_Å": [2.311, 2.315, 2.321], "mean_distance_from_Ge_to_its_5_nearest_O_Å": [1.912, 1.914, 1.915]}, "charge_-4": {"change_in_formation_energy_meV": [242, 0, -245], "mean_distance_from_Ca_to_its_6_nearest_O_Å": [2.283, 2.284, 2.285], "mean_distance_from_Ge_to_its_3_nearest_O_Å": [1.956, 1.95, 1.946]}, "(-2/-4)_between_different_centres_above_the_valence_band_eV": [4.323, 4.252, 4.177]}}, "run_times": ["HSE06 relaxation and search for lower states of the perfect supercell, in the DFT code (144 atoms): 37 s on one H200.", "HSE06 relaxation and search for lower states, in the DFT code, 2 runs (144 atoms): 33 to 50 s each on one H100.", "HSE06 relaxations and searches for lower states under strain of the perfect supercell, in the DFT code, 2 runs (144 atoms): 54 to 107 s each on one H100.", "HSE06 relaxations and searches for lower states under strain of the perfect supercell, in the DFT code (144 atoms): 51 s on one H200.", "HSE06 relaxations and searches for lower states under strain, in the DFT code, 2 runs (144 atoms): 220 to 223 s each on one H100.", "DD-r²SCAN relaxation and search for lower states of the perfect supercell, in the DFT code (144 atoms): 49 s on one H200.", "DD-r²SCAN relaxation and search for lower states, in the DFT code, 2 runs (144 atoms): 45 to 46 s each on one H100.", "r²SCAN relaxation and search for lower states of the perfect supercell, in the DFT code (144 atoms): 147 s on 8 vCPUs (AMD EPYC).", "r²SCAN relaxation and search for lower states, in the DFT code, 2 runs (144 atoms): 310 to 373 s each on 8 vCPUs (AMD EPYC 9755)."]}